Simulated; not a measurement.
{"property": "cleavage", "host": "GaN", "host_structure": "zinc-blende", "plane": "(1 1 0)", "series": ["The cleavage of zinc-blende GaN", "The cleavage of zinc-blende crystals on (1 1 0)"], "definition": "The work of separation is the energy to part the crystal at a cut, per unit area, and so is the sum of the two new faces' energies. The rigid one moves the two sides apart with no atom relaxed, and the traction is its slope with the opening. The cut is the one with the lowest relaxed work that was found in the plane's own cell, and the lowest work also counts any wider cell that was searched. Griffith's toughness is the stress intensity at which a sharp mode-I crack on this plane releases the lowest work, by anisotropic elasticity in plane strain. It is given as a range over the directions of the crack's front. It leaves out lattice trapping and plastic flow, so a ductile metal's real toughness is far higher. The z axis is the plane's normal, so a slab's upper face is (1 1 0).", "method": "r²SCAN in VASP 6.6.1 (a patched build), on 24 atoms that are 19.1 Å thick, in a cell of 3.19 × 4.50 Å, with about 12.5 Å of vacuum once they're apart. The learned potential PET-MAD ranked 2 cuts of the plane's own cell, and searched the lowest for other forms, in 34 relaxations from shakes and bursts of heat. It searched 3 doubled cells and the 2×2 one likewise, for reconstructions and stepped cuts, in 1515 more. r²SCAN then relaxed the starts that are listed, and every value and structure here is DFT's. No atom was added or removed, and a reconstruction of a longer period would be missed. Forms in which N or O pairs as in a molecule were left out, where there was any other. Proposed forms in which a layer peels off were left out, since in a metastable crystal they begin another phase. So were clean faces on which the search's heat or hard shakes had put an atom on another element's site, or sunk one metal below another, which takes diffusion. The slab's middle, with 8 of its atoms, was held as in the crystal. The rest was relaxed on 32 k-points, and the energy is on 80 k-points, with Gaussian smearing of 0.1 eV and, where its faces differ, a dipole correction. A relaxation had that only if the slab has a gap and its two vacuum levels differ by over 1 eV. The closed cell has the same points in the plane, and its cut was opened by lengthening its third vector, with fewer points along that as it opens. All values are from plane waves to 600 eV and the PAW datasets Ga_h and N_GW_new. Stresses were corrected for the basis's Pulay stress. Moments, parallel on each face, were tried on the atoms that lose bonds, in the rigid cut and in any low slab with a gap under 0.6 eV. A magnetic state is given if it's over 4 meV lower, so where moments are just setting in, a traction can be too high by a few per cent of the peak. PBEsol and r²SCAN+rVV10 repeated the key energies, and the traction at r²SCAN's peak, as single points on its structures, strained to their own lattices, but for r²SCAN+rVV10, which is on r²SCAN's. HSE06 repeated the relaxed work on the unstrained structures and 16 k-points, with r²SCAN's change to the finer mesh added. The other functionals had the starting moments of r²SCAN's magnetic states, and tried no others. Bader's charges are from critic2. Neighbours are listed out to 2.38 Å, or to 1.22 times the nearest one's distance if that is more, and gaps are those on the k-mesh. There is no spin–orbit coupling, zero-point motion or temperature.", "known_errors": "On the cases calculated so far, the main method missed its check against published measurements, most of them taken from abstracts or at second hand: Griffith's toughness was off by 31% (0.18 MPa√m) at the median of 37 measured planes of brittle crystals, and too low in 25, and the order was right in 92% of the pairs whose measurements differ by over 30%. The plane of lowest toughness was one that is seen to cleave most readily in 36 of 47 crystals. In a sample of planes, a finer k-mesh or a thicker slab moved the work by under 1%, but by 3% where a face reconstructs deeply. Single points in a second code, our DFT code, on the same structures gave most works within 2%, and all within about 4%. With dispersion a slab still attracts its images: twice the vacuum raised such functionals' works by up to 0.013 J/m², which is 3% of a layered crystal's. A harder search of the wider cells was then added wherever a wider form competes, except in metallic elements, but such a plane may have a still lower one. The traction is that of the cut of the lowest rigid work, and on the learned potential another cut's peak is over 10% lower in 4% of planes.", "rigid_work_of_separation_J_per_m2": {"r2SCAN": 5.1, "PBEsol": 4.92, "r2SCAN+rVV10": 5.54}, "relaxed_work_of_separation_J_per_m2": {"r2SCAN": 4.02, "PBEsol": 3.88, "r2SCAN+rVV10": 4.46, "HSE06": 3.86}, "agreement_on_the_lowest_work": "The methods span 0.6 J/m², or 15% of their mean size.", "peak_traction_GPa": {"r2SCAN": 38.8, "PBEsol": 37.4, "r2SCAN+rVV10": 40.0}, "agreement_on_the_traction": "The methods span 2.6 GPa, or 7% of their mean size.", "opening_at_the_peak_r2SCAN_ang": 0.52, "Griffith_toughness_r2SCAN_MPa_sqrt_m": [1.05, 1.16], "stiffness_along_the_normal_r2SCAN_GPa": 377, "cut": {"bonds_broken_in_the_cell": "2 Ga–N of 1.95 Å", "outermost_atoms": "1 Ga + 1 N on both faces", "gap_between_its_atomic_planes_ang": 1.59, "bonds_broken_per_nm2": 13.9, "rigid_work_per_broken_bond_r2SCAN_eV": 2.28}, "perfect_crystal_r2SCAN": {"space_group": "F-43m (216)", "conventional_cell_to_which_the_indices_refer": {"a_ang": 4.504}, "gap_eV": 2.13, "atoms": [{"element": "Ga", "neighbours_ang": "4 N at 1.950", "bader_charge_e": 1.61}, {"element": "N", "neighbours_ang": "4 Ga at 1.950", "bader_charge_e": -1.61}]}, "rigid_opening_r2SCAN": {"columns": ["opening_ang", "energy_J_per_m2", "traction_GPa", "gap_eV"], "rows": ["0 | 0.0 | 0.29 | 2.13", "0.15 | 0.188 | 23.0 | 2.05", "0.3 | 0.628 | 34.6 | 1.97", "0.45 | 1.181 | 38.5 | 1.88", "0.52 | 1.452 | 38.8 | 1.83", "0.6 | 1.759 | 38.3 | 1.78", "0.8 | 2.485 | 34.2 | 1.67", "1.05 | 3.245 | 26.7 | 1.54", "1.4 | 4.0 | 17.2 | 1.35", "1.9 | 4.595 | 7.94 | 1.18", "2.6 | 4.933 | 2.89 | 1.12", "3.6 | 5.065 | 0.71 | 1.17", "apart | 5.102 | – | 1.26"]}, "starts_on_the_coarser_mesh_r2SCAN": [{"start": "the rigid cut", "work_J_per_m2": 4.02, "ended": "as the one given"}, {"start": "a shake of the best", "work_J_per_m2": 4.02}], "relaxed_slab_r2SCAN": {"slab_gap_eV": 1.93, "ionisation_energy_of_the_highest_filled_level_which_may_be_a_surface_state_eV": 5.92, "outermost_atoms_of_either_face": [{"element": "N", "depth_ang": 0.0, "moved_outwards_ang": 0.02, "moved_sideways_ang": 0.01, "neighbours_ang": "2 Ga at 1.842, 1 Ga at 1.942", "bader_charge_e": -1.53}, {"element": "Ga", "depth_ang": 0.23, "moved_outwards_ang": -0.21, "moved_sideways_ang": 0.21, "neighbours_ang": "2 N at 1.842, 1 N at 1.930", "bader_charge_e": 1.53}, {"element": "Ga", "depth_ang": 1.56, "moved_outwards_ang": 0.05, "moved_sideways_ang": 0.01, "neighbours_ang": "3 N at 1.938, 1 N at 1.990", "bader_charge_e": 1.6}, {"element": "N", "depth_ang": 1.6, "moved_outwards_ang": 0.0, "moved_sideways_ang": 0.01, "neighbours_ang": "3 Ga at 1.934, 1 Ga at 1.981", "bader_charge_e": -1.6}], "structure": {"cell_ang": [[3.185, 0.0, 0.0], [0.0, 4.504, 0.0], [0.0, 0.0, 30.0]], "atoms_ang": ["Ga 3.185 4.718 6.462", "N 1.593 1.112 6.234", "Ga 4.778 6.769 7.798", "N 3.185 3.365 7.839", "Ga 6.370 9.016 9.454", "N 4.778 5.636 9.435", "Ga 7.963 11.259 11.026", "N 6.370 7.880 11.031", "Ga 9.555 13.513 12.620", "N 7.963 10.135 12.620", "Ga 11.148 15.765 14.213", "N 9.555 12.387 14.213", "Ga 12.740 18.017 15.805", "N 11.148 14.639 15.805", "Ga 14.333 20.270 17.398", "N 12.740 16.891 17.398", "Ga 15.925 22.520 18.992", "N 14.333 19.141 18.987", "Ga 17.518 24.781 20.564", "N 15.925 21.402 20.583", "Ga 19.110 27.038 22.220", "N 17.518 23.635 22.179", "Ga 20.703 29.492 23.556", "N 19.110 25.886 23.783"]}}, "run_times": ["r²SCAN relaxation of the crystal, in VASP (2 atoms): 125 s on 16 vCPUs (AMD EPYC).", "a search of cuts and their faces on the learned potential PET-MAD (24 atoms): 154 s on 16 vCPUs (AMD EPYC).", "r²SCAN relaxation of a slab, in VASP (24 atoms): 1,164 s on 16 vCPUs (AMD EPYC).", "r²SCAN relaxation of a slab, from a shake, in VASP (24 atoms): 2,576 s on 16 vCPUs (Intel Xeon).", "r²SCAN single point of the closed cell, in VASP, 2 runs (24 atoms): 146 to 590 s each on 16 vCPUs (AMD EPYC).", "r²SCAN single point of a slab, in VASP, 3 runs (24 atoms): 308 to 1,199 s each on 16 vCPUs (AMD EPYC, Intel Xeon).", "r²SCAN single point of a partly opened cut, in VASP, 11 runs (24 atoms): 568 to 2,326 s each on 16 vCPUs (AMD EPYC, Intel Xeon).", "PBEsol relaxation of the crystal, in VASP (2 atoms): 15 s on 16 vCPUs (AMD EPYC).", "PBEsol single point of the closed cell, in VASP (24 atoms): 313 s on 16 vCPUs (AMD EPYC).", "PBEsol single point of a slab, in VASP, 2 runs (24 atoms): 272 to 416 s each on 16 vCPUs (AMD EPYC, Intel Xeon).", "PBEsol single point of a partly opened cut, in VASP (24 atoms): 294 s on 16 vCPUs (AMD EPYC).", "r²SCAN+rVV10 single point of the closed cell, in VASP (24 atoms): 853 s on 16 vCPUs (AMD EPYC).", "r²SCAN+rVV10 single point of a slab, in VASP, 2 runs (24 atoms): 679 to 864 s each on 16 vCPUs (AMD EPYC, Intel Xeon).", "r²SCAN+rVV10 single point of a partly opened cut, in VASP (24 atoms): 1,211 s on 16 vCPUs (AMD EPYC).", "HSE06 single point of the closed cell, in VASP (24 atoms): 1,552 s on 32 vCPUs (Intel Xeon).", "HSE06 single point of a slab, in VASP (24 atoms): 2,740 s on 32 vCPUs (AMD EPYC).", "a search of faces in a wider cell on the learned potential PET-MAD, 4 runs (48 to 96 atoms): 853 to 3,463 s each on 16 vCPUs (AMD EPYC, Intel Xeon).", "r²SCAN phonons and stiffness of the unstrained crystal, in VASP (32 atoms): 3,163 s on 32 vCPUs (AMD EPYC)."]}